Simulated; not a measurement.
{"reaction": "Mo(CO)5 + Si(NH2)(OSiH3)3 → MoH(NHSi(OSiH3)3)(CO)5", "site": "Si(NH2)(OSiH3)3 stands for an amino group on oxide. The surface is silicon oxynitride.", "fragment": "Mo(CO)5 is a fragment of the precursor Mo(CO)6, and the cost of making it is left out.", "what": "Oxidative addition. It breaks H–N, and makes Mo–H and Mo–N.", "about": "In area-selective deposition, unwanted growth often starts at a few sites or flaws of the surface that should stay bare. This is one first reaction at such a site, of a precursor, a fragment of one, an inhibitor, a co-reactant or a by-product. The second reactant is a small molecule that stands for one site of a surface, and its other groups only cap the bonds that would go on into the solid. It's free in the gas, so it lacks the solid's stiffness, crowding and neighbouring sites, and a cap that bends round and binds can set a value or a trend. Each molecule is taken as a monomer, though some dimerise, as many of Al's do. The entropies and rates are those of two free molecules, so they don't give a chance of sticking to a surface. The reaction was listed by rule, so the same pair may react faster in another way, and its molecules may never have been made. A complex may be held by a cap, and needn't be the lowest. Formulas show which atoms were joined at the start, and no multiple bonds.", "method": {"program": "PySCF 2.15.1, in Gaussian basis sets with density fitting. Elements beyond Kr have scalar-relativistic core potentials, and lighter ones no relativity.", "search": "The learned potential OrbMol-v2 searched each molecule's shapes, conformers and spins. It sought the path from random guesses with the bonds half made, and by drawing the free molecules together, and followed each saddle down on both sides. Isomers of one complex are taken to interconvert freely.", "structures": "The lowest few forms of each molecule and the lowest path's saddles were relaxed in ωB97X-D3(BJ), in def2-TZVP with def2-SVP on C and H. So were that path's intermediates, and the reactants' complex and the deepest one where the potential binds them by over 34 kJ/mol, in one whole spin. That functional also gave the harmonic vibrations (by finite differences), the dipoles, the Mayer bond orders and the Hirshfeld charges, whose free atoms are spherical, spin-restricted Hartree–Fock ones.", "energies": "Single points on those structures in def2-TZVPD, with no counterpoise correction. ωB97M-V is the main method, and each molecule has the spin that is lowest in it. Open shells are unrestricted, and so is a singlet saddle, pair's complex or molecule with a partly filled d shell, where ωB97X-D3(BJ) finds that lower. Those states were tested for stability only in that functional, from which the others start. The d⁰ molecules of Cr, Ru and Os were tested too, unless a doubt says otherwise, but are taken as open shells only where all four functionals prefer that by 8 kJ/mol or more, since exact exchange favours it. Other singlet molecules are restricted and untested. r²SCAN has no exact exchange, and usually puts barriers too low. Spin–orbit coupling is left out, but for the levels of free O, OH and halogen atoms, which are from separate first-order PBE0 runs in our DFT code.", "thermal_terms": "Ideal gases at 1 bar, of rigid rotors with unscaled harmonic vibrations, each in one conformer. The entropy of modes under about 100 cm⁻¹ is damped by Grimme's formula. All the methods share these terms.", "rates": "Transition-state theory from the free reactants over each saddle, with Eckart's tunnelling. That is in series with their meeting, as hard spheres 5 Å across, and with the products' parting, by detailed balance with such a meeting (or for a single product, with its falling apart at kT/h). They're forward rates, in the limit of high pressure, with any complex in a steady state. An error of 10 kJ/mol changes one eightfold at 300 °C. The shared entropies' error can be tenfold too, and isn't in the spread."}, "known_errors": ["Against measurements on small molecules, ωB97M-V missed three of our five marks. Its reaction enthalpies are off by 7 kJ/mol on average (8%) in 27 cases with no transition metal, which passed, and by 20 (24%) in 14 with one, which missed. Its 16 rates of abstraction are off threefold on average, which passed. Its 12 other rates are off twentyfold, and their changes between like cases by 106%, which missed. The worst are its only two of transition metals: Ti(NMe2)4 with NH3 is ten million times too slow, for no known reason, and Fe(CO)4 with H2, which changes spin, 20,000 times too fast. Its 20 activation energies are off by 7 kJ/mol (42%), which missed. In that order CCSD(T), which lacks that Ti case, is off by 6%, 16%, elevenfold, eightfold and 21%. Four more cases have no calculated rate. Nearly all the rates are of silanes and germanes, and none is of Mo, W, Ru, Rh or Ir, nor of an exchange between centres, a silylation, an addition to an oxo or a transfer of O.", "In 47 random cases with a rate, most of them small, a separate search from other random starts gave one over ten times higher in 1 (2%), by 300,000 times, and over ten times lower in 2.", "DFT refines only the potential's lowest saddle for a stage, unless that fails. ", "No site's model was checked against a measurement on a surface. So a small difference between two sites may be chance."], "molecules": {"Mo(CO)5": {"spin": "singlet", "charges_e": ["Mo +0.27"], "dipole_D": 2.78, "symmetry_number": 4}, "Si(NH2)(OSiH3)3": {"spin": "singlet", "reacting_bonds": ["H–N 1.01 Å, order 0.93"], "dipole_D": 1.16, "symmetry_number": 1}, "MoH(NHSi(OSiH3)3)(CO)5": {"search": "This form is from a further search, which made its ligands change places. It's 32 kJ/mol under the first search's in ωB97M-V, from which the path was sought.", "spin": "singlet", "reacting_bonds": ["Mo–H 1.72 Å, order 0.69", "Mo–N 2.14 Å, order 0.65"], "charges_e": ["Mo +0.32"], "dipole_D": 1.79, "symmetry_number": 1}}, "the_parted_bond_in_the_product": "H–N 3.71 Å, order 0.02", "reaction_enthalpy_at_298_K_kJ_mol": {"ωB97M-V": 1.4, "PW6B95-D3(BJ)": 22.1, "PBE0-D3(BJ)": 23.9, "r²SCAN-D4": 23.6, "range": "22.5 kJ/mol, 127% of their mean size", "signs": "too near zero to tell"}, "of_which_zero_point_kJ_mol": -5.5, "reaction_entropy_at_298_K_J_mol_K": -203.9, "ωB97M-V_reaction_free_energy_at_1_bar_kJ_mol": {"100 °C": 78.2, "200 °C": 99.5, "300 °C": 120.6, "400 °C": 141.5}, "paths": [{"whole_spin": "singlet", "tries": 300, "path": "The lowest found. A lower one may exist.", "stages": [{"saddle_between": "the reactants' complex and the product, by descents on the potential, whose saddle is like this one", "imaginary_mode_cm-1": "1086i", "enthalpy_over_the_free_reactants_at_298_K_kJ_mol": {"ωB97M-V": 73.5, "PW6B95-D3(BJ)": 82.8, "PBE0-D3(BJ)": 81.2, "r²SCAN-D4": 76.7, "range": "9.3 kJ/mol, 12% of their mean size", "signs": "agree"}, "of_which_zero_point_kJ_mol": -10.0, "entropy_at_298_K_J_mol_K": -192.7, "parting": ["H–N 1.68 Å, order 0.16"], "forming": ["Mo–H 1.70 Å, order 0.55", "Mo–N 2.21 Å, order 0.51"], "other_bonds_between_the_two": ["C–H 1.70 Å, order 0.20"], "charge_on_the_first_reactants_atoms_e": 0.27, "structure_Å": "Mo 0.00 0.00 0.00; C -0.73 1.86 0.50; O -1.16 2.88 0.76; C -1.16 -0.01 -1.60; O -1.82 -0.02 -2.54; C 1.38 0.84 -1.26; O 2.13 1.31 -1.98; C 1.50 0.10 1.58; O 2.27 0.16 2.41; C 0.66 -1.89 -0.51; O 1.06 -2.90 -0.84; N -1.32 -0.83 1.57; H -1.60 -0.57 -0.06; H -1.94 -0.21 2.06; Si -1.04 -2.35 2.23; O -1.91 -2.55 3.60; Si -2.54 -3.91 4.28; H -3.03 -3.56 5.64; H -3.66 -4.42 3.46; H -1.49 -4.96 4.38; O -1.44 -3.56 1.20; Si -2.64 -3.65 0.08; H -2.84 -5.08 -0.28; H -3.91 -3.10 0.62; H -2.27 -2.89 -1.14; O 0.55 -2.58 2.54; Si 1.58 -3.83 2.77; H 2.93 -3.37 2.34; H 1.63 -4.20 4.20; H 1.18 -5.00 1.96"}], "lowest_complexes_found": [{"what": "the reactants' complex", "enthalpy_over_the_free_reactants_at_298_K_kJ_mol": {"ωB97M-V": -115.2, "PW6B95-D3(BJ)": -123.0, "PBE0-D3(BJ)": -122.1, "r²SCAN-D4": -118.7, "range": "7.8 kJ/mol, 7% of their mean size", "signs": "agree"}, "entropy_at_298_K_J_mol_K": -192.2, "parting": ["H–N 1.01 Å, order 0.91"], "forming": ["Mo–H 2.83 Å, order 0.03", "Mo–N 2.36 Å, order 0.34"], "charge_on_the_first_reactants_atoms_e": -0.13}]}], "rates": {"°C": [100, 200, 300, 400], "log10_rate_constant_cm3_per_molecule_and_s": {"ωB97M-V": [-26.5, -24.4, -23.0, -22.0], "PW6B95-D3(BJ)": [-27.8, -25.5, -23.9, -22.7], "PBE0-D3(BJ)": [-27.6, -25.3, -23.7, -22.6], "r²SCAN-D4": [-27.0, -24.8, -23.3, -22.2], "range": [1.3, 1.1, 0.9, 0.7]}, "ωB97M-V_log10_chance_per_collision": [-16.9, -14.8, -13.4, -12.4], "ωB97M-V_limited_at_300_°C_by": "a saddle", "ωB97M-V_tunnelling_factor_at_the_highest_saddle": [2.3, 1.7, 1.4, 1.3]}, "doubts": ["Some of these results are doubtful; see the notes after them."], "notes_on_the_results": {"doubts": ["The pair has a bound form at -115 kJ/mol in ωB97M-V, far under both the free reactants and the products. Unless only a cap holds that, the molecule may stay on the site instead, or react in another way.", "The product's values are for its lowest isomer, whose new ligands are 148° apart. The path may end in a higher isomer that has them side by side, and no way between the two was sought."]}, "run_times": ["search over shapes, conformers and spins, with the learned potential OrbMol-v2, 2 runs (11 to 19 atoms): 65 to 72 s each on 4 vCPUs (AMD EPYC, Intel Xeon).", "ωB97X-D3(BJ) relaxations and vibrations, and single points in four functionals, in PySCF (11 atoms): 1,636 s on 8 vCPUs (AMD EPYC).", "ωB97X-D3(BJ) relaxations and vibrations, and single points in four functionals, in PySCF (19 atoms): 1,183 s on 16 vCPUs (AMD EPYC).", "search over shapes, conformers and spins, with the learned potential OrbMol-v2 (30 atoms): 266 s on 16 vCPUs (AMD EPYC).", "ωB97X-D3(BJ) relaxations and vibrations, and single points in four functionals, in PySCF, 2 runs (30 atoms): 13,518 to 17,278 s each on 32 vCPUs (AMD EPYC, Intel Xeon).", "search for a reaction's path, with the learned potential OrbMol-v2, 3 runs (30 atoms): 1,111 to 1,543 s each on 16 vCPUs (AMD EPYC).", "ωB97X-D3(BJ) saddle search and vibrations, and single points in four functionals, in PySCF (30 atoms): 9,382 s on 32 vCPUs (AMD EPYC).", "ωB97X-D3(BJ) relaxation of a complex, its vibrations, and single points in four functionals, in PySCF (30 atoms): 8,347 s on 32 vCPUs (AMD EPYC).", "search for forms with the ligands in other places, with the learned potential OrbMol-v2 (30 atoms): 169 s on 4 vCPUs (AMD EPYC)."]}